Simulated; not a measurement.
{"material": "I4mm BaSrTi₂O₆(110) [perovskite (100)] on I-42d ZnSnP₂(100)", "family": "junctions of semiconductors and insulators", "design": {"substrate": "ZnSnP2", "film": "BaSrTi2O6", "fit": 1}, "method": "One abrupt interface between two stoichiometric slabs in vacuum, at 0 K, with the film strained to the substrate. Indices are on the axes of each space group's standard setting. Each crystal was relaxed beforehand in r²SCAN+rVV10 in VASP. The learned potential PET-MAD ranked its faces and endings, and with D3 chose the arrangement, and but for magnetic metals and some other magnets set the film's thinning and inner displacements and each slab's far face, which DFT holds as they are. r²SCAN+rVV10 in our DFT code (PAW, 480 eV, dipole correction) relaxed up to 6 Å on each side of the interface, and the same atoms of each slab alone, for up to three pairs of endings. The values are those of the pair with the highest work of separation less the cost of its two cuts, which is the potential's less what the bare slabs gain in DFT. Band edges are those of the unstrained bulk crystals in HSE06, plus any spin–orbit shift from r²SCAN in VASP, lined up by the atoms' potentials in each slab's middle, and followed to the interface along any field there.", "check_against_measurements": {"summary": "The valence offsets were compared with published measurements on 103 pairs, whatever face was measured, and the conduction offsets on 40, many of them derived from measured gaps. They were 0.91 and 0.93 eV off (root mean square). Half of the valence offsets were within 0.38 eV, but 19 missed by over 1 eV, and the worst by 3.9 eV. Sorted afterwards, those with a face that is said to be made neutral by a partly filled plane, or with a warning of a field, did no better than predicting no change, and those with a gap of over 6 eV were about 1.2 eV off. The work and the dipole are unchecked. About a fifth of the library was added after this comparison: most of its magnets, ordered alloys and semimetals, every crystal of over 24 atoms, and those with Pr, Nd or a noble gas.", "properties": {"valence offset": {"bar": "missed, with a mean error in a change of 0.92 eV, against a bar of 0.35 and 1.76 for predicting no change", "least_change_taken_as_resolved": "0.95 eV"}, "conduction offset": {"bar": "missed, with a mean error in a change of 0.70 eV, against a bar of 0.35 and 1.42 for predicting no change", "least_change_taken_as_resolved": "0.95 eV"}}}, "warnings": ["BaSrTi₂O₆ is a small ordered cell, which stands for a crystal whose mixed atoms are usually disordered. Its gap and band edges may differ from a random one's by a few tenths of an eV.", "Nothing tests how far the two crystals would react in time, or whether this interface could be grown. Other faces, endings or oxygen contents can give very different values."], "caution": "Some of these results are doubtful; see the notes after them.", "substrate": {"formula": "ZnSnP2", "space_group": "I-42d", "lattice_lengths_A": [5.631, 5.631, 11.285], "face": "(100)", "cells_in_the_ending": 1, "outer_planes_before_relaxing": "P₂, Zn₂Sn₂ at 1.5 Å, P₄ at 2.9 Å (the cut goes through a plane of P₄, and leaves it partly filled, with P₂)", "on_the_relaxed_bare_face": "each element's outermost atom lies at a depth of 0.0 Å for P, 1.4 Å for Sn and 1.6 Å for Zn", "hse06_gap_eV": 1.72, "r2scan_rvv10_gap_without_spin_orbit_coupling_eV": 1.29, "spin_orbit_coupling_included": true, "bare_ionisation_energy_eV": 5.56, "bare_electron_affinity_eV": 3.84}, "film": {"formula": "BaSrTi2O6", "space_group": "I4mm", "lattice_lengths_A": [5.577, 5.577, 7.928], "face": "(110)", "cells_in_the_ending": 1, "outer_planes_before_relaxing": "BaSrO₂, Ti₂O₄ at 2.0 Å", "on_the_relaxed_bare_face": "each element's outermost atom lies at a depth of 0.0 Å for O, 0.0 Å for Ba, 0.3 Å for Sr and 1.9 Å for Ti", "note": "The lattice lengths are the unstrained crystal's, and the bare levels the strained film's.", "hse06_gap_eV": 3.31, "r2scan_rvv10_gap_without_spin_orbit_coupling_eV": 2.23, "spin_orbit_coupling_included": true, "bare_ionisation_energy_eV": 4.33, "bare_electron_affinity_eV": 1.03}, "fit": "2 cells of BaSrTi₂O₆(110) on 1 of ZnSnP₂(100), with [1-11] along [010], in 63.5 Å² and 164 atoms; the film is strained by +1.1% and +0.5% in the plane and −0.2% along its normal", "values": {"valence_offset_eV": -2.36, "conduction_offset_eV": -0.77, "work_of_separation_J_per_m2": 0.37, "shortest_distance_across_A": 1.67, "interface_dipole_eV": -3.59, "alignment": "staggered (type II), with the lower conduction edge in BaSrTi₂O₆ and the higher valence edge in ZnSnP₂"}, "standard_errors": {"work_of_separation_J_per_m2": 0.01, "valence_offset_eV": 0.17, "conduction_offset_eV": 0.17, "interface_dipole_eV": 1.69}, "definitions": {"valence_offset_eV": "The film's valence edge less the substrate's.", "conduction_offset_eV": "The film's conduction edge less the substrate's.", "work_of_separation_J_per_m2": "The energy to part the interface into two relaxed slabs, with the film still strained.", "shortest_distance_across_A": "The shortest distance between an atom of the substrate and one of the film.", "interface_dipole_eV": "How far joining raises the film's levels against the substrate's, from where a common vacuum level puts them.", "standard_errors": "Rough allowances for tied endings, a field in a slab, charge in r²SCAN's bands or a semimetal's gap on the k-mesh. They aren't statistical, and leave out the method's own error."}, "search": ["the learned potential PET-MAD, with D3's dispersion, relaxed 32 placings of 2 pairs of endings, and has a work of separation of 0.54 J/m² for this one", "ZnSnP₂ ends, before relaxing and in one cell of its face, in P₂, Zn₂Sn₂ at 1.5 Å, P₄ at 2.9 Å (the cut goes through a plane of P₄, and leaves it partly filled, with P₂)", "BaSrTi₂O₆ ends, before relaxing and in one cell of its face, in BaSrO₂, Ti₂O₄ at 2.0 Å", "BaSrTi₂O₆'s indices are on its ordered cell's axes, and its (110) is the (100) face of its parent perovskite"], "other_endings": ["in the same DFT with BaSrTi₂O₆ ending in Ti₂O₄, BaSrO₂ at 2.0 Å, which ranks 0.02 J/m² behind: valence offset −2.05 eV, conduction offset −0.46 eV, dipole −0.21 eV and work of separation 0.36 J/m², with a bare ionisation energy of 7.40 eV for BaSrTi₂O₆ and O–P nearest across (its joined cell's furthest atom, of Zn, moved 0.79 Å; less sure, for a field in a slab and next to no gap in the joined cell)", "another pair of endings ties with the first, in this ranking or in the potential's alone, so its values could have come first"], "bonding": "shortest distance across 1.67 Å (O–P, the film's atom first); contacts within 1.17 times their covalent radii and 0.7 Å of both atoms' shortest: O–P 3.1 per nm² at 1.67–1.69 Å, Sr–Sn 1.6 per nm² at 3.53 Å, Ba–Zn 1.6 per nm² at 3.55 Å, Ba–Sn 3.1 per nm² at 3.64–3.78 Å", "structure": {"cell_A": [[5.631, 0.0, 0.0], [0.0, 11.285, 0.0], [0.0, 0.0, 56.0]], "symbols": "P P Zn Zn Sn Sn P P P P Zn Zn Sn Sn P P P P Zn Zn Sn Sn P P P P Zn Zn Sn Sn P P P P Zn Zn Sn Sn P P P P Zn Zn Sn Sn P P P P Zn Zn Sn Sn P P P P Zn Zn Sn Sn P P O Ti Ti O O O Ba Sr O O O Ti Ti O O O Ba Sr O O O Ti Ti O O O Ba Sr O O O Ti Ti O O O Ba Sr O O O Ti Ti O O O Ba Sr O O O Ti Ti O O O Ba Sr O O O Ti Ti O O O Ba Sr O O O Ti Ti O O O Ba Sr O O O Ti Ti O O O Ba Sr O O O Ti Ti O O O Ba Sr O O", "substrate_atoms": 64, "positions_from_the_learned_potential_A": [[3.42, 9.41, 6.99], [1.91, 7.8, 7.02], [2.51, 6.19, 8.62], [0.53, 2.21, 8.89], [2.36, 0.15, 8.41], [5.53, 8.64, 8.45], [1.47, 4.25, 9.64], [4.26, 1.26, 9.82], [4.21, 7.05, 9.91], [1.33, 9.9, 10.11], [5.59, 11.28, 11.34], [2.81, 8.47, 11.27], [0.03, 5.6, 11.29], [2.88, 2.81, 11.25], [4.22, 9.87, 12.58], [1.53, 7.05, 12.7], [1.28, 1.41, 12.7], [4.22, 4.23, 12.82], [2.82, 5.64, 14.11], [0.0, 2.82, 14.11], [2.82, 11.28, 14.11], [0.0, 8.46, 14.11], [1.41, 4.23, 15.39], [4.35, 1.41, 15.51], [4.1, 7.05, 15.51], [1.41, 9.87, 15.64], [0.0, 0.0, 16.92], [2.82, 8.46, 16.92], [0.0, 5.64, 16.92], [2.82, 2.82, 16.92], [4.22, 9.87, 18.21], [1.53, 7.05, 18.33], [1.28, 1.41, 18.33], [4.22, 4.23, 18.45], [2.82, 5.64, 19.74], [0.0, 2.82, 19.74], [2.82, 0.0, 19.74], [0.0, 8.46, 19.74], [1.41, 4.23, 21.02], [4.35, 1.41, 21.14], [4.1, 7.05, 21.14], [1.41, 9.87, 21.27], [0.0, 0.0, 22.55], [2.82, 8.46, 22.55], [0.0, 5.64, 22.55], [2.82, 2.82, 22.55], [4.22, 9.87, 23.84], [1.53, 7.05, 24.0], [1.3, 1.39, 23.98], [4.24, 4.22, 24.08], [2.83, 5.59, 25.36], [0.01, 2.81, 25.34], [2.83, 11.25, 25.38], [5.57, 8.45, 25.36], [1.4, 4.2, 26.65], [4.34, 1.43, 26.78], [4.18, 6.95, 26.83], [1.35, 9.86, 26.95], [0.29, 0.37, 28.06], [2.3, 7.89, 27.76], [0.45, 5.95, 28.2], [2.91, 2.92, 28.19], [1.92, 0.96, 29.63], [4.88, 4.04, 29.59], [0.34, 8.42, 49.0], [1.7, 7.22, 48.9], [4.52, 10.03, 48.89], [3.07, 8.42, 49.01], [0.28, 11.21, 49.0], [3.12, 11.21, 49.0], [4.52, 1.49, 47.1], [1.7, 9.99, 47.19], [4.51, 9.87, 47.04], [1.7, 1.39, 47.04], [3.13, 11.27, 45.08], [4.51, 10.03, 45.06], [1.7, 7.21, 45.06], [0.27, 11.27, 45.09], [3.1, 8.44, 45.06], [0.31, 8.44, 45.07], [1.7, 9.95, 43.12], [4.52, 1.53, 43.12], [1.69, 1.42, 43.13], [4.52, 9.86, 43.13], [0.31, 8.45, 41.16], [1.7, 7.2, 41.15], [4.51, 10.02, 41.15], [3.1, 8.44, 41.17], [0.29, 11.26, 41.15], [3.13, 11.27, 41.15], [4.52, 1.49, 39.19], [1.71, 9.99, 39.19], [4.5, 9.88, 39.19], [1.7, 1.4, 39.19], [3.13, 11.27, 37.23], [4.51, 10.02, 37.22], [1.7, 7.2, 37.21], [0.29, 11.26, 37.23], [3.1, 8.44, 37.21], [0.31, 8.45, 37.22], [1.71, 9.91, 35.28], [4.53, 1.42, 35.28], [1.69, 1.45, 35.2], [4.52, 9.94, 35.26], [0.28, 8.48, 33.33], [1.73, 7.09, 33.23], [4.55, 9.86, 33.23], [3.12, 8.48, 33.34], [0.31, 0.05, 33.23], [3.06, 0.06, 33.2], [4.56, 1.34, 31.32], [1.74, 9.79, 31.53], [4.53, 9.83, 31.39], [1.61, 1.57, 31.15], [0.34, 2.78, 49.0], [1.7, 1.58, 48.9], [4.52, 4.39, 48.89], [3.07, 2.78, 49.01], [0.28, 5.57, 49.0], [3.12, 5.57, 49.0], [4.52, 7.13, 47.1], [1.7, 4.35, 47.19], [4.51, 4.23, 47.04], [1.7, 7.04, 47.04], [3.13, 5.63, 45.08], [4.51, 4.39, 45.06], [1.7, 1.57, 45.06], [0.27, 5.62, 45.09], [3.1, 2.79, 45.06], [0.31, 2.8, 45.07], [1.7, 4.31, 43.12], [4.52, 7.17, 43.12], [1.69, 7.06, 43.13], [4.52, 4.22, 43.13], [0.31, 2.81, 41.16], [1.7, 1.56, 41.15], [4.51, 4.38, 41.15], [3.1, 2.8, 41.17], [0.29, 5.62, 41.15], [3.13, 5.63, 41.15], [4.52, 7.13, 39.19], [1.71, 4.35, 39.19], [4.5, 4.24, 39.19], [1.7, 7.04, 39.19], [3.13, 5.63, 37.23], [4.51, 4.38, 37.22], [1.7, 1.56, 37.21], [0.29, 5.62, 37.23], [3.1, 2.8, 37.21], [0.31, 2.81, 37.22], [1.71, 4.32, 35.28], [4.53, 7.2, 35.28], [1.68, 7.03, 35.26], [4.53, 4.22, 35.2], [0.27, 2.87, 33.17], [1.72, 1.43, 33.34], [4.53, 4.27, 33.36], [3.09, 2.85, 33.2], [0.27, 5.62, 33.17], [3.12, 5.65, 33.25], [4.53, 7.12, 31.25], [1.74, 4.26, 31.53], [4.28, 4.36, 31.11], [1.73, 7.2, 31.4]], "relaxed_positions_A": [[3.42, 9.41, 6.99], [1.91, 7.8, 7.02], [2.51, 6.19, 8.62], [0.53, 2.21, 8.89], [2.36, 0.15, 8.41], [5.53, 8.64, 8.45], [1.47, 4.25, 9.64], [4.26, 1.26, 9.82], [4.21, 7.05, 9.91], [1.33, 9.9, 10.11], [5.59, 11.28, 11.34], [2.81, 8.47, 11.27], [0.03, 5.6, 11.29], [2.88, 2.81, 11.25], [4.22, 9.87, 12.58], [1.53, 7.05, 12.7], [1.28, 1.41, 12.7], [4.22, 4.23, 12.82], [2.82, 5.64, 14.11], [0.0, 2.82, 14.11], [2.82, 11.28, 14.11], [0.0, 8.46, 14.11], [1.41, 4.23, 15.39], [4.35, 1.41, 15.51], [4.1, 7.05, 15.51], [1.41, 9.87, 15.64], [0.0, 0.0, 16.92], [2.82, 8.46, 16.92], [0.0, 5.64, 16.92], [2.82, 2.82, 16.92], [4.22, 9.87, 18.21], [1.53, 7.05, 18.33], [1.28, 1.41, 18.33], [4.22, 4.23, 18.45], [2.82, 5.64, 19.74], [0.0, 2.82, 19.74], [2.82, 0.0, 19.74], [0.0, 8.46, 19.74], [1.41, 4.23, 21.02], [4.35, 1.41, 21.14], [4.1, 7.05, 21.14], [1.41, 9.87, 21.27], [0.0, 0.0, 22.55], [2.82, 8.46, 22.55], [0.0, 5.64, 22.55], [2.82, 2.82, 22.55], [4.22, 9.87, 23.84], [1.54, 7.05, 23.99], [1.3, 1.39, 23.97], [4.24, 4.22, 24.07], [2.84, 5.57, 25.37], [-0.02, 2.8, 25.37], [2.85, 11.29, 25.4], [5.58, 8.46, 25.37], [1.41, 4.17, 26.6], [4.27, 1.5, 26.83], [4.21, 6.93, 26.82], [1.37, 9.89, 26.93], [0.22, 0.37, 28.04], [2.35, 7.94, 27.68], [0.56, 5.95, 28.19], [2.74, 2.91, 28.37], [1.85, 0.7, 29.64], [5.1, 4.02, 29.55], [0.38, 8.36, 48.98], [1.75, 7.16, 48.88], [4.56, 9.97, 48.88], [3.12, 8.36, 48.99], [0.33, 11.15, 48.98], [3.17, 11.15, 48.98], [4.57, 1.43, 47.09], [1.75, 9.93, 47.17], [4.56, 9.82, 47.03], [1.75, 1.33, 47.03], [3.18, 11.21, 45.07], [4.56, 9.97, 45.04], [1.75, 7.15, 45.04], [0.32, 11.21, 45.07], [3.15, 8.38, 45.05], [0.36, 8.38, 45.05], [1.75, 9.9, 43.11], [4.57, 1.47, 43.11], [1.74, 1.36, 43.11], [4.57, 9.8, 43.11], [0.36, 8.39, 41.15], [1.75, 7.14, 41.14], [4.56, 9.96, 41.13], [3.15, 8.38, 41.15], [0.34, 11.2, 41.13], [3.18, 11.21, 41.14], [4.57, 1.43, 39.17], [1.76, 9.93, 39.17], [4.55, 9.82, 39.17], [1.75, 1.34, 39.17], [3.18, 11.21, 37.21], [4.56, 9.96, 37.2], [1.75, 7.14, 37.2], [0.34, 11.2, 37.22], [3.15, 8.38, 37.19], [0.36, 8.39, 37.2], [1.75, 9.85, 35.26], [4.56, 1.36, 35.23], [1.75, 1.4, 35.18], [4.56, 9.88, 35.27], [0.33, 8.41, 33.34], [1.76, 7.01, 33.23], [4.57, 9.81, 33.22], [3.17, 8.42, 33.34], [0.35, -0.0, 33.24], [3.11, -0.01, 33.19], [4.57, 1.26, 31.23], [1.74, 9.69, 31.55], [4.59, 9.77, 31.39], [1.63, 1.46, 31.13], [0.38, 2.72, 48.98], [1.75, 1.52, 48.88], [4.56, 4.33, 48.88], [3.12, 2.72, 48.99], [0.33, 5.51, 48.98], [3.17, 5.51, 48.98], [4.57, 7.07, 47.09], [1.75, 4.29, 47.17], [4.56, 4.17, 47.03], [1.75, 6.98, 47.03], [3.18, 5.57, 45.07], [4.56, 4.33, 45.04], [1.75, 1.51, 45.04], [0.32, 5.57, 45.07], [3.15, 2.74, 45.05], [0.36, 2.74, 45.05], [1.75, 4.25, 43.11], [4.57, 7.11, 43.11], [1.74, 7.0, 43.11], [4.57, 4.16, 43.11], [0.36, 2.75, 41.15], [1.75, 1.5, 41.14], [4.56, 4.32, 41.13], [3.15, 2.74, 41.15], [0.34, 5.56, 41.13], [3.18, 5.57, 41.14], [4.57, 7.07, 39.17], [1.76, 4.29, 39.17], [4.55, 4.18, 39.17], [1.75, 6.98, 39.17], [3.18, 5.57, 37.21], [4.56, 4.32, 37.2], [1.75, 1.5, 37.2], [0.34, 5.56, 37.22], [3.15, 2.74, 37.19], [0.36, 2.75, 37.2], [1.76, 4.25, 35.25], [4.57, 7.13, 35.24], [1.74, 6.97, 35.27], [4.58, 4.13, 35.2], [0.35, 2.81, 33.15], [1.74, 1.36, 33.3], [4.59, 4.2, 33.34], [3.18, 2.78, 33.16], [0.34, 5.57, 33.21], [3.2, 5.59, 33.24], [4.57, 7.08, 31.25], [1.83, 4.22, 31.52], [4.48, 4.35, 31.06], [1.79, 7.11, 31.39]], "largest_force_eV_per_A": 0.075}, "notes_on_the_results": {"known_limit": "Our DFT code often warns that a k-mesh, which is shifted off Γ, lacks the crystal's symmetry. For 107 bulk crystals with that warning, the HSE06 gaps were within 0.1 eV of VASP's. Its effect on the slabs is untested. ", "warnings": ["ZnSnP₂'s bare levels, and so the dipole, are those of its partly filled plane, and may be far from a real surface's. So may the line-up, where the crystals hardly bond.", "The slab of BaSrTi₂O₆ carries a field, by which its levels are put 0.38 eV lower at the interface than in its middle. The values are less sure for that.", "The joined cell has next to no gap in r²SCAN, so the offsets depend on how the states there are filled."]}, "run_times": ["structure search with the learned potential PET-MAD and D3 (164 atoms): 482 s on 16 vCPUs (AMD EPYC).", "r²SCAN+rVV10 potentials and edges of a bulk crystal in our DFT code, 2 runs (8 to 10 atoms): 7 to 10 s each on 16 vCPUs (AMD EPYC).", "HSE06 band edges of a bulk crystal in our DFT code, 2 runs (8 to 10 atoms): 9 to 11 s each on 16 vCPUs (AMD EPYC).", "r²SCAN+rVV10 relaxation of a slab in our DFT code, 5 runs (64 to 164 atoms): 55 to 1,546 s each on 16 vCPUs (AMD EPYC, Intel Xeon).", "r²SCAN+rVV10 single point of a slab in our DFT code, 5 runs (64 to 164 atoms): 25 to 351 s each on 16 vCPUs (AMD EPYC, Intel Xeon)."]}